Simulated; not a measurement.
{"formula": "Ni4Au2Sn7", "space_group": "C2/m", "property": "Bader charges", "method": {"name": "r²SCAN, with Bader's analysis of the density", "program": "our DFT code", "known_error": "In our tests on over 100 crystals, our DFT code's and VASP's mean charges of an element differed by 0.01 e in the median, and by about 0.3 e at most, in perchlorates, where our DFT code's match a calculation with all the electrons."}, "notes": ["Sites are numbered by element in the order of the structure's list, and are given only where an element's atoms differ by 0.05 e or more.", "A Bader charge is not an oxidation state: in a salt it's usually smaller, and in an alloy it also counts how the atoms share the space.", "Our own script averages the atoms' charges, and gives any maximum of the density on a bond between two like atoms of a non-metal or metalloid to those atoms.", "Electrons between the atoms, as in an electride, count as an atom's unless the density has a maximum there.", "The values leave out spin–orbit coupling."], "values": {"mean_charges_e": {"Ni": -0.39, "Au": -0.71, "Sn": 0.43}, "charges_of_unlike_sites_e": {"Ni1": -0.45, "Ni2": -0.33, "Sn1": 0.48, "Sn2": 0.31, "Sn3": 0.56, "Sn4": 0.39}, "mean_basin_volumes_Å3": {"Ni": 14.1, "Au": 23.9, "Sn": 21.0}}, "structure": {"cell": {"a": 14.487, "b": 4.191, "c": 9.05, "beta": 114.07}, "sites": [["Ni", "4i", 0.1642, 0, 0.6041], ["Ni", "4i", 0.4922, 0, 0.1624], ["Au", "4i", 0.3298, 0, 0.8865], ["Sn", "2a", 0, 0, 0], ["Sn", "4i", 0.0047, 0, 0.6657], ["Sn", "4i", 0.3155, 0, 0.1932], ["Sn", "4i", 0.337, 0, 0.5739]], "relaxed_in": "r²SCAN", "starting_structure": "a guess, made by putting other elements into another crystal's structure, and relaxing or resizing it with learned potentials"}, "ground_state": {"method": "r²SCAN", "program": "our DFT code", "energy_above_hull_meV_per_atom": 27, "magnetic_order": "none"}, "run_times": {"this_property": ["Our DFT code, r²SCAN single point with Bader charges (13 atoms, 441 k-points): 33 s on 16 vCPUs (Intel Xeon)."]}}